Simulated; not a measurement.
{"material": "Fm-3m CoSi₂(110) on P6/mmm Li₃N(10-10)", "family": "metals on semiconductors and insulators", "design": {"substrate": "Li3N", "film": "CoSi2", "fit": 1}, "method": "One abrupt interface between two stoichiometric slabs in vacuum, at 0 K, with the film strained to the substrate. Indices are on the axes of each space group's standard setting. Each crystal was relaxed beforehand in r²SCAN+rVV10 in VASP. The learned potential PET-MAD ranked its faces and endings, and with D3 chose the arrangement, and but for magnetic metals and some other magnets set the film's thinning and inner displacements and each slab's far face, which DFT holds as they are. r²SCAN+rVV10 in our DFT code (PAW, 480 eV, dipole correction) relaxed up to 6 Å on each side of the interface, and the same atoms of each slab alone, for up to three pairs of endings. The values are those of the pair with the highest work of separation less the cost of its two cuts, which is the potential's less what the bare slabs gain in DFT. Band edges are those of the unstrained bulk crystals in HSE06, plus any spin–orbit shift from r²SCAN in VASP, lined up by the atoms' potentials in each slab's middle, and followed to the interface along any field there.", "check_against_measurements": {"summary": "The barriers were compared with published measurements on 249 pairs, whatever face was measured and with a pair's two barriers related by its measured gap, and were 0.45 eV off for electrons and 0.53 for holes (root mean square), with the largest misses on wide gaps. Their differences between two substrates under one metal beat predicting none, though for electrons only narrowly without the gaps of over 5 eV, but those between two metals on one substrate didn't: they were 0.44 eV off against 0.38, though 70% of those measured at 0.2 eV or more had the right sign. The works were compared with those of 62 pairs, mostly from liquid drops on ceramics or glass and then raised by 28% (the median by which the solid metals' calculated surface energies exceed their liquids' measured surface tensions), and were 0.76 J/m² too high on average, most of all on nitrides, SiC and diamond, and their differences were worse than predicting none (1.04 against 0.54 J/m²). The dipole is unchecked. Where two metals' barriers were calculated to differ by 0.65 eV or more, the measured difference was typically a third of that, so a ranking of metals is the calculation's, and may not hold in real contacts. The 25 electron barriers that were calculated at 0.6 eV or less, with 1.5 eV or more for holes, were 0.5 eV too low on average. About a fifth of the library was added after this comparison: most of its magnets, ordered alloys and semimetals, every crystal of over 24 atoms, and those with Pr, Nd or a noble gas. Eleven electron barriers with those metals, seven of them Cr's, were then 0.77 eV off, or 0.43 without Cr on BN, which was 2.2 eV too low. Three more were stopped unfinished.", "properties": {"electron barrier": {"bar": "missed, with an error in a change of substrate of 0.63 eV, against a bar of 0.40 and 1.31 for predicting no change", "least_change_taken_as_resolved": "0.65 eV"}, "hole barrier": {"bar": "missed, with an error in a change of substrate of 0.80 eV, against a bar of 0.40 and 1.71 for predicting no change", "least_change_taken_as_resolved": "0.8 eV"}}, "failed": {"a barrier's change between two metals on one substrate": "an error of 0.44 eV, against a bar of 0.40 and 0.38 for predicting no change", "work of separation": "an error in a change of 1.04 J/m², against a bar of 0.45 and 0.54 for predicting no change"}}, "known_limit": "Against measurements of liquid metals on crystals with a gap, this method's works of separation did worse than predicting no change. They are those of ideal, clean faces, and can be many times the measured ones, above all on diamond, SiC and nitrides.", "warnings": ["Nothing tests how far the two crystals would react in time, or whether this interface could be grown. Other faces, endings or oxygen contents can give very different values."], "caution": "Some of these results are doubtful; see the notes after them.", "substrate": {"formula": "Li3N", "space_group": "P6/mmm", "lattice_lengths_A": [3.611, 3.611, 3.853], "face": "(10-10)", "cells_in_the_ending": 1, "outer_planes_before_relaxing": "Li, LiN at 1.0 Å, Li at 2.1 Å", "on_the_relaxed_bare_face": "each element's outermost atom lies at a depth of 0.0 Å for Li and 1.0 Å for N", "hse06_gap_eV": 2.01, "r2scan_rvv10_gap_without_spin_orbit_coupling_eV": 1.44, "spin_orbit_coupling_included": false, "bare_ionisation_energy_eV": 3.34, "bare_electron_affinity_eV": 1.34}, "film": {"formula": "CoSi2", "space_group": "Fm-3m", "lattice_lengths_A": [5.308, 5.308, 5.308], "face": "(110)", "cells_in_the_ending": 1, "outer_planes_before_relaxing": "CoSi₂, CoSi₂ at 1.9 Å", "on_the_relaxed_bare_face": "each element's outermost atom lies at a depth of 0.0 Å for Co and 0.1 Å for Si", "note": "The lattice lengths are the unstrained crystal's, and the bare levels the strained film's.", "bare_work_function_eV": 5.0}, "fit": "2 cells of CoSi₂(110) on 3 of Li₃N(10-10), with [1-10] along [0001], in 41.7 Å² and 138 atoms; the film is strained by +2.7% and +2.0% in the plane and −2.2% along its normal", "values": {"electron_barrier_eV": 1.49, "hole_barrier_eV": 0.51, "work_of_separation_J_per_m2": 1.45, "shortest_distance_across_A": 2.06, "interface_dipole_eV": 2.17}, "standard_errors": {"electron_barrier_eV": 0.2, "hole_barrier_eV": 0.2, "interface_dipole_eV": 0.2}, "definitions": {"electron_barrier_eV": "The substrate's conduction edge less the Fermi level.", "hole_barrier_eV": "The Fermi level less the substrate's valence edge.", "work_of_separation_J_per_m2": "The energy to part the interface into two relaxed slabs, with the film still strained.", "shortest_distance_across_A": "The shortest distance between an atom of the substrate and one of the film.", "interface_dipole_eV": "How far joining raises the film's levels against the substrate's, from where a common vacuum level puts them.", "standard_errors": "Rough allowances for tied endings, a field in a slab, charge in r²SCAN's bands or a semimetal's gap on the k-mesh. They aren't statistical, and leave out the method's own error."}, "search": ["the learned potential PET-MAD, with D3's dispersion, relaxed 32 placings, and has a work of separation of 1.67 J/m² for this one", "Li₃N ends, before relaxing and in one cell of its face, in Li, LiN at 1.0 Å, Li at 2.1 Å", "CoSi₂ ends, before relaxing and in one cell of its face, in CoSi₂, CoSi₂ at 1.9 Å"], "other_endings": [], "bonding": "shortest distance across 2.06 Å (Co–N, the film's atom first); contacts within 1.17 times their covalent radii and 0.7 Å of both atoms' shortest: Co–N 2.4 per nm² at 2.06 Å, Co–Li 14.4 per nm² at 2.24–2.89 Å, Si–Li 28.8 per nm² at 2.53–2.77 Å", "structure": {"cell_A": [[0.0, 3.853, 0.0], [-10.832, 0.0, 0.0], [0.0, 0.0, 50.4]], "symbols": "Li Li N Li Li Li N Li Li Li N Li Li Li N Li Li Li N Li Li Li N Li Li Li N Li Li Li N Li Li Li N Li Li Li N Li Li Li N Li Li Li N Li Li Li N Li Li Li N Li Li Li N Li Li Li N Li Li Li N Li Li Li N Li Li Li N Li Li Li N Li Li Li N Li Li Li N Li Li Li N Li Li Li N Li Co Si Si Co Si Si Co Si Si Co Si Si Co Si Si Co Si Si Co Si Si Co Si Si Co Si Si Co Si Si Co Si Si Co Si Si Co Si Si Co Si Si", "substrate_atoms": 96, "positions_from_the_learned_potential_A": [[-7.22, 1.92, 7.09], [-5.41, 3.85, 8.09], [-5.42, 1.92, 8.14], [-3.61, 1.92, 9.18], [-5.42, 1.93, 10.2], [-7.22, 0.0, 11.24], [-7.22, 1.93, 11.24], [-5.42, 1.93, 12.27], [-7.22, 1.93, 13.31], [-5.42, 0.0, 14.35], [-5.42, 1.93, 14.35], [-3.61, 1.93, 15.39], [-5.42, 1.93, 16.44], [-7.22, 0.0, 17.48], [-7.22, 1.93, 17.48], [-5.42, 1.93, 18.52], [-7.22, 1.93, 19.56], [-5.42, 0.0, 20.61], [-5.42, 1.93, 20.61], [-3.61, 1.93, 21.65], [-5.42, 1.93, 22.69], [-7.22, 0.0, 23.73], [-7.22, 1.93, 23.73], [-5.42, 1.93, 24.77], [-7.22, 1.93, 25.82], [-5.37, 0.0, 26.93], [-5.4, 1.93, 26.94], [-3.35, 1.93, 28.05], [-5.37, 1.93, 29.03], [-7.27, 3.84, 30.21], [-7.2, 1.91, 30.06], [-5.48, 1.92, 31.17], [-3.61, 1.92, 7.09], [-1.8, 3.85, 8.09], [-1.81, 1.92, 8.14], [-0.0, 1.92, 9.18], [-1.81, 1.93, 10.2], [-3.61, 0.0, 11.24], [-3.61, 1.93, 11.24], [-1.81, 1.93, 12.27], [-3.61, 1.93, 13.31], [-1.81, 0.0, 14.35], [-1.81, 1.93, 14.35], [-0.0, 1.93, 15.39], [-1.81, 1.93, 16.44], [-3.61, 0.0, 17.48], [-3.61, 1.93, 17.48], [-1.81, 1.93, 18.52], [-3.61, 1.93, 19.56], [-1.81, 0.0, 20.61], [-1.81, 1.93, 20.61], [-0.0, 1.93, 21.65], [-1.81, 1.93, 22.69], [-3.61, 0.0, 23.73], [-3.61, 1.93, 23.73], [-1.81, 1.93, 24.77], [-3.61, 1.93, 25.82], [-1.88, 0.0, 26.7], [-1.89, 1.93, 26.68], [-0.67, 1.92, 28.05], [-1.81, 1.92, 30.15], [-3.63, 3.85, 30.28], [-3.72, 1.92, 30.2], [-0.08, 1.92, 31.79], [-10.83, 1.92, 7.09], [-9.02, 3.85, 8.09], [-9.03, 1.92, 8.14], [-7.22, 1.92, 9.18], [-9.03, 1.93, 10.2], [-10.83, 0.0, 11.24], [-0.0, 1.93, 11.24], [-9.03, 1.93, 12.27], [-10.83, 1.93, 13.31], [-9.03, 0.0, 14.35], [-9.03, 1.93, 14.35], [-7.22, 1.93, 15.39], [-9.03, 1.93, 16.44], [-10.83, 0.0, 17.48], [-10.83, 1.93, 17.48], [-9.03, 1.93, 18.52], [-10.83, 1.93, 19.56], [-9.03, 0.0, 20.61], [-9.03, 1.93, 20.61], [-7.22, 1.93, 21.65], [-9.03, 1.93, 22.69], [-10.83, 0.0, 23.73], [-10.83, 1.93, 23.73], [-9.03, 1.93, 24.77], [-10.83, 1.93, 25.82], [-9.02, 3.85, 26.72], [-8.96, 1.92, 26.7], [-7.23, 1.91, 27.97], [-9.37, 1.92, 28.49], [-10.8, 3.85, 29.95], [-10.78, 1.92, 29.79], [-9.04, 1.92, 30.49], [-8.13, 1.92, 43.31], [-6.91, 3.85, 43.27], [-3.94, 3.85, 43.27], [-5.42, 3.84, 41.55], [-4.1, 1.92, 41.54], [-6.74, 1.92, 41.54], [-8.13, 1.92, 39.71], [-6.81, 3.85, 39.7], [-4.02, 3.84, 39.7], [-5.42, 3.85, 37.88], [-4.11, 1.92, 37.88], [-6.73, 1.92, 37.88], [-8.26, 1.92, 36.05], [-7.02, 3.85, 36.17], [-3.81, 3.85, 36.18], [-5.41, 3.84, 34.64], [-4.1, 1.92, 34.36], [-6.72, 1.92, 34.39], [-7.78, 1.92, 32.34], [-6.62, 3.84, 32.72], [-4.24, 3.85, 32.71], [-2.72, 1.92, 43.31], [-1.49, 3.85, 43.27], [-9.36, 3.85, 43.27], [-0.01, 3.84, 41.55], [-9.52, 1.92, 41.54], [-1.32, 1.92, 41.54], [-2.71, 1.92, 39.71], [-1.4, 3.85, 39.7], [-9.44, 3.84, 39.7], [-0.0, 3.85, 37.88], [-9.52, 1.92, 37.88], [-1.32, 1.92, 37.88], [-2.59, 1.92, 36.04], [-1.28, 3.85, 35.98], [-9.56, 3.84, 35.97], [-0.03, 3.84, 33.92], [-9.41, 1.92, 34.1], [-1.44, 1.92, 34.09], [-3.07, 1.92, 32.22], [-1.78, 3.85, 32.39], [-9.09, 3.85, 32.42]], "relaxed_positions_A": [[-7.22, 1.92, 7.09], [-5.41, 3.85, 8.09], [-5.42, 1.92, 8.14], [-3.61, 1.92, 9.18], [-5.42, 1.93, 10.2], [-7.22, 0.0, 11.24], [-7.22, 1.93, 11.24], [-5.42, 1.93, 12.27], [-7.22, 1.93, 13.31], [-5.42, 0.0, 14.35], [-5.42, 1.93, 14.35], [-3.61, 1.93, 15.39], [-5.42, 1.93, 16.44], [-7.22, 0.0, 17.48], [-7.22, 1.93, 17.48], [-5.42, 1.93, 18.52], [-7.22, 1.93, 19.56], [-5.42, 0.0, 20.61], [-5.42, 1.93, 20.61], [-3.61, 1.93, 21.65], [-5.42, 1.93, 22.69], [-7.22, 0.0, 23.73], [-7.22, 1.93, 23.73], [-5.42, 1.93, 24.77], [-7.22, 1.93, 25.82], [-5.36, -0.0, 26.93], [-5.38, 1.92, 26.94], [-3.36, 1.92, 28.03], [-5.37, 1.92, 29.01], [-7.25, 3.85, 30.15], [-7.22, 1.92, 29.97], [-5.56, 1.92, 31.16], [-3.61, 1.92, 7.09], [-1.8, 3.85, 8.09], [-1.81, 1.92, 8.14], [-0.0, 1.92, 9.18], [-1.81, 1.93, 10.2], [-3.61, 0.0, 11.24], [-3.61, 1.93, 11.24], [-1.81, 1.93, 12.27], [-3.61, 1.93, 13.31], [-1.81, 0.0, 14.35], [-1.81, 1.93, 14.35], [0.0, 1.93, 15.39], [-1.81, 1.93, 16.44], [-3.61, 0.0, 17.48], [-3.61, 1.93, 17.48], [-1.81, 1.93, 18.52], [-3.61, 1.93, 19.56], [-1.81, 0.0, 20.61], [-1.81, 1.93, 20.61], [0.0, 1.93, 21.65], [-1.81, 1.93, 22.69], [-3.61, 0.0, 23.73], [-3.61, 1.93, 23.73], [-1.81, 1.93, 24.77], [-3.61, 1.93, 25.82], [-1.87, -0.0, 26.75], [-1.87, 1.93, 26.72], [-0.53, 1.92, 28.03], [-1.8, 1.92, 30.12], [-3.66, 3.85, 30.3], [-3.73, 1.92, 30.24], [-0.08, 1.92, 31.84], [-10.83, 1.92, 7.09], [-9.02, 3.85, 8.09], [-9.03, 1.92, 8.14], [-7.22, 1.92, 9.18], [-9.03, 1.93, 10.2], [-10.83, 0.0, 11.24], [-0.0, 1.93, 11.24], [-9.03, 1.93, 12.27], [-10.83, 1.93, 13.31], [-9.03, 0.0, 14.35], [-9.03, 1.93, 14.35], [-7.22, 1.93, 15.39], [-9.03, 1.93, 16.44], [-10.83, 0.0, 17.48], [-10.83, 1.93, 17.48], [-9.03, 1.93, 18.52], [-10.83, 1.93, 19.56], [-9.03, 0.0, 20.61], [-9.03, 1.93, 20.61], [-7.22, 1.93, 21.65], [-9.03, 1.93, 22.69], [-10.83, 0.0, 23.73], [-10.83, 1.93, 23.73], [-9.03, 1.93, 24.77], [-10.83, 1.93, 25.82], [-9.03, 3.85, 26.75], [-8.98, 1.93, 26.74], [-7.2, 1.92, 27.92], [-9.24, 1.92, 28.58], [-10.78, 3.85, 29.97], [-10.74, 1.92, 29.85], [-9.01, 1.92, 30.57], [-8.15, 1.92, 43.41], [-6.92, 3.85, 43.36], [-3.96, 3.85, 43.36], [-5.44, 3.84, 41.65], [-4.12, 1.92, 41.63], [-6.75, 1.92, 41.64], [-8.14, 1.92, 39.81], [-6.83, 3.85, 39.79], [-4.04, 3.85, 39.79], [-5.43, 3.85, 37.98], [-4.12, 1.92, 37.98], [-6.75, 1.92, 37.98], [-8.27, 1.92, 36.14], [-7.03, 3.85, 36.26], [-3.83, 3.85, 36.28], [-5.41, 3.85, 34.71], [-4.1, 1.92, 34.43], [-6.73, 1.92, 34.48], [-7.85, 1.92, 32.48], [-6.65, 3.85, 32.77], [-4.3, 3.85, 32.76], [-2.73, 1.92, 43.41], [-1.5, 3.85, 43.36], [-9.38, 3.85, 43.36], [-0.02, 3.84, 41.65], [-9.53, 1.92, 41.63], [-1.34, 1.92, 41.64], [-2.73, 1.92, 39.81], [-1.41, 3.85, 39.79], [-9.45, 3.85, 39.79], [-0.02, 3.85, 37.98], [-9.54, 1.92, 37.98], [-1.33, 1.92, 37.98], [-2.61, 1.92, 36.13], [-1.3, 3.85, 36.07], [-9.59, 3.85, 36.05], [-0.07, 3.85, 33.99], [-9.47, 1.92, 34.21], [-1.46, 1.92, 34.17], [-3.11, 1.92, 32.21], [-1.77, 3.85, 32.47], [-9.13, 3.85, 32.53]], "largest_force_eV_per_A": 0.055}, "notes_on_the_results": {"warnings": ["The Fermi level has reached r²SCAN's own valence band, whose carriers hold it back, so the barriers are less sure. The edges are read just behind the relaxed atoms.", "The joined cell has rearranged, moving an atom of Li in Li₃N by 1.9 Å, and another search could end elsewhere."]}, "run_times": ["structure search with the learned potential PET-MAD and D3 (138 atoms): 262 s on 16 vCPUs (Intel Xeon).", "r²SCAN+rVV10 potentials and edges of a bulk crystal in our DFT code (4 atoms): 4 s on 16 vCPUs (AMD EPYC).", "HSE06 band edges of a bulk crystal in our DFT code (4 atoms): 6 s on 16 vCPUs (AMD EPYC).", "r²SCAN+rVV10 relaxation of a slab in our DFT code, 3 runs (42 to 138 atoms): 81 to 286 s each on 16 vCPUs (Intel Xeon).", "r²SCAN+rVV10 single point of a slab in our DFT code, 3 runs (42 to 138 atoms): 45 to 284 s each on 16 vCPUs (AMD EPYC, Intel Xeon)."]}